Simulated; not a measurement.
{"formula": "Pd5CuSb", "space_group": "P4/mmm", "property": "Bader charges", "method": {"name": "r²SCAN, with Bader's analysis of the density", "program": "our DFT code", "known_error": "In our tests on over 100 crystals, our DFT code's and VASP's mean charges of an element differed by 0.01 e in the median, and by about 0.3 e at most, in perchlorates, where our DFT code's match a calculation with all the electrons."}, "notes": ["A Bader charge is not an oxidation state: in a salt it's usually smaller, and in an alloy it also counts how the atoms share the space.", "Our own script averages the atoms' charges, and gives any maximum of the density on a bond between two like atoms of a non-metal or metalloid to those atoms.", "Electrons between the atoms, as in an electride, count as an atom's unless the density has a maximum there.", "The values leave out spin–orbit coupling."], "structure": {"cell": {"a": 3.968, "c": 7.234}, "sites": [["Pd", "1a", 0, 0, 0], ["Pd", "4i", 0, 0.5, 0.2587], ["Cu", "1c", 0.5, 0.5, 0], ["Sb", "1b", 0, 0, 0.5]], "relaxed_in": "r²SCAN", "starting_structure": "a guess, made by putting other elements into a known structure and scaling its cell"}, "values": {"mean_charges_e": {"Pd": -0.2, "Cu": 0.3, "Sb": 0.71}, "mean_basin_volumes_Å3": {"Pd": 16.9, "Cu": 11.7, "Sb": 18.0}}, "ground_state": {"method": "r²SCAN", "program": "our DFT code", "energy_above_hull_meV_per_atom": 59, "magnetic_order": "none"}, "run_times": {"this_property": ["Our DFT code, r²SCAN single point with Bader charges (7 atoms, 810 k-points): 27 s on 4 vCPUs (Intel Xeon)."]}}